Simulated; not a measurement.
{"formula": "TlLaSiS4", "space_group": "P2_1", "property": "effective masses", "method": {"name": "r²SCAN+rVV10 without spin–orbit coupling or phonons, as the bare bands' conductivity masses, averaged over each edge's carriers at 300 K", "program": "The DFT code and BoltzTraP2 26.3.1", "known_error": "In our tests against HSE06 with spin–orbit coupling, r²SCAN's mean masses were 8% off for the electrons of 12 semiconductors and 13% off for the holes of nine, which were mostly too light."}, "notes": ["A carrier's mass is the harmonic mean over directions.", "The distance to the next band is the least at one k-point, among the states within 0.1 eV of the edge.", "Spin–orbit coupling on its heavy atoms can change the masses markedly.", "Coordinates of k are in the reciprocal axes of the conventional cell.", "The remaining notes are on the crystal's structure and ground state.", "The gap in r²SCAN+rVV10 is typically 20 to 30% too narrow, by our tests."], "structure": {"cell": {"a": 6.57, "b": 6.576, "c": 8.631, "beta": 107.85}, "sites": [["Tl", "2a", 0.2287, 0, 0.4313], ["La", "2a", 0.264, 0.0128, 0.9463], ["Si", "2a", 0.2923, 0.4957, 0.191], ["S", "2a", 0.0992, 0.4958, 0.3446], ["S", "2a", 0.11, 0.4758, 0.9391], ["S", "2a", 0.4916, 0.7565, 0.2264], ["S", "2a", 0.4872, 0.7505, 0.7655]], "relaxed_in": "r²SCAN+rVV10", "starting_structure": "a guess, made by putting other elements into another crystal's structure, and relaxing or resizing it with learned potentials"}, "values": {"electron_mass_mₑ": 1.0, "electron_masses_by_direction_mₑ": {"along b": 0.8, "at 15° from [10−1]": 0.9, "along [101]": 1.7}, "electron_density_of_states_mass_mₑ": 1.0, "effective_density_of_conduction_states_at_300_K_per_cm3": 2.6e+19, "conduction_bottom_at": "zone-boundary point k = (0.5, 0, −0.5)", "distance_to_the_next_conduction_band_eV": 0.49, "hole_mass_mₑ": 1.1, "hole_masses_by_direction_mₑ": {"along b": 0.38, "at 8° from the normal to the ab plane": 10, "at 8° from a": 19}, "hole_density_of_states_mass_mₑ": 4.8, "effective_density_of_valence_states_at_300_K_per_cm3": 2.6e+20, "valence_top_at": "zone-boundary point k = (0, 0, 0.5)", "distance_to_the_next_valence_band_eV": 0.0}, "ground_state": {"method": "r²SCAN+rVV10", "program": "dft", "energy_above_hull_meV_per_atom": 0, "magnetic_order": "none"}, "run_times": {"this_property": ["r²SCAN+rVV10 single point with band energies, 6 runs (14 atoms, 24 k-points): from 12 s (bands at 53 k-points) to 49 s (bands at 320 k-points) on 16 vCPUs, summing to 2.4 min.", "r²SCAN+rVV10 single point with band energies (14 atoms, 24 k-points, bands at 1 k-point): 15 s on 4 vCPUs (Intel Xeon).", "BoltzTraP2, band interpolation and Boltzmann transport (14 atoms, 6 bands, 815 irreducible k-points): 29 s on 4 vCPUs (Intel Xeon).", "Together these used 41 vCPU-minutes."]}}